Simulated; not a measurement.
{"formula": "Fr2SnP2", "space_group": "Ibam", "property": "relaxed structure and formation energy", "method": {"name": "r²SCAN+rVV10", "program": "dft", "known_error": "On compounds with a large volume per atom in our tests, it missed measured formation enthalpies by 0.06 eV per atom and volumes by 1.7% on average."}, "notes": ["A learned potential took the relaxation's first steps, and DFT finished it. No distortion of lower symmetry was looked for, except any that an order of spins or orbitals brings, so the crystal may be unstable against one.", "The values with spin–orbit coupling rest on a further run, with no atom moved. All the others leave it out.", "The hull is built from a list of measured and predicted phases of these elements, in the same method. Most of those were relaxed by a learned potential and then loosely by DFT, which in a few left the potential's cell as it was.", "Our list of phases has no other structure of this formula, so none was compared.", "Nearly all the compounds of Fr from which the hull is built are copies of like elements' compounds, so a missing competing phase is likelier than usual.", "Francium has no stable isotope, so this crystal is radioactive.", "The gap in r²SCAN+rVV10 is typically 20 to 30% too narrow, by our tests."], "values": {"formation_energy_eV_per_atom": -0.478, "energy_above_hull_meV_per_atom": 10, "band_gap_eV": 1.37, "gap_is_direct": false, "least_direct_gap_eV": 1.7, "density_g_per_cm3": 5.47, "volume_Å3_per_atom": 38.07, "magnetic_order": "none", "formation_energy_with_spin_orbit_eV_per_atom": -0.481, "band_gap_with_spin_orbit_eV": 1.38, "least_direct_gap_with_spin_orbit_eV": 1.7, "dimensions_of_bonding": 3, "is_polar": false, "nearest_neighbours_Å": {"Sn–P": 2.55, "Fr–P": 3.73}, "neighbours": {"Fr": "6 P at 3.73 to 4.04 Å and 2 Sn at 3.83 Å", "Sn": "4 P at 2.55 Å [SnP₄ tetrahedron, angles 97 to 118°]", "P": "2 Sn at 2.55 Å (83° apart) and 6 Fr at 3.73 to 4.04 Å"}, "shortest_distances_of_other_pairs_Å": {"Sn–Sn": 3.38}, "lowest_mixture_of_other_formulas": [{"formula": "Fr2P3", "space_group": "Fmmm", "share_of_atoms": 0.667, "formation_energy_eV_per_atom": -0.564, "structure_is_by_analogy": true}, {"formula": "FrSn", "space_group": "I4_1/acd", "share_of_atoms": 0.239, "formation_energy_eV_per_atom": -0.391, "structure_is_by_analogy": true}, {"formula": "Fr4Sn23", "space_group": "Pm-3n", "share_of_atoms": 0.095, "formation_energy_eV_per_atom": -0.196, "structure_is_by_analogy": true}], "energy_above_that_mixture_meV_per_atom": 10}, "structure": {"cell": {"a": 7.689, "b": 14.634, "c": 6.767}, "sites": [["Fr", "8j", 0.1569, 0.3494, 0], ["Sn", "4a", 0, 0, 0.25], ["P", "8j", 0.1711, 0.0938, 0]], "relaxed_in": "r²SCAN+rVV10", "before_relaxation": {"source": "a guess, made by putting other elements into another crystal's structure, with its cell estimated from like compounds, by learned potentials and a fit to DFT's volumes", "space_group": "Ibam", "cell": {"a": 7.766, "b": 14.751, "c": 6.886}, "sites": [["Fr", "8j", 0.1571, 0.3523, 0], ["Sn", "4a", 0, 0, 0.25], ["P", "8j", 0.1687, 0.096, 0]]}}, "notes_on_the_results": {"notes": ["Through its 4 P, Sn shares edges with 2 Sn. That count leaves out Fr.", "The formation energy is relative to bcc Fr (a calculated form, as the solid has never been made), grey Sn and black P (measured enthalpies usually start from red P or else from white P, which lies higher).", "The relaxed crystal is itself among the listed phases, one built by analogy with a form of Cs₂SnAs₂.", "No moments survive from a start with parallel spins.", "The band gap is indirect, from the zone-boundary point k = (0, 1, 0) to Γ. The least direct gap lies at Γ. Here k is in the reciprocal axes of the conventional cell."]}, "run_times": {"relaxation_and_ground_state": ["The learned potential PET-MAD, first guess at the structure, which DFT may not use (10 atoms): 10 s on 4 vCPUs (Intel Xeon).", "r²SCAN+rVV10 single point, 2 runs (10 atoms): 38 s (16 k-points) and 1.9 min (32 k-points, spin-polarised) on 4 vCPUs (Intel Xeon).", "r²SCAN+rVV10 relaxation (10 atoms, 32 k-points, 9 steps): 3.9 min on 4 vCPUs (Intel Xeon).", "r²SCAN+rVV10 relaxation (10 atoms, 120 k-points, 2 steps): 44 s on 16 vCPUs (Intel Xeon).", "r²SCAN+rVV10 single point with band energies (10 atoms, 32 k-points, bands at 60 k-points): 28 s on 16 vCPUs (Intel Xeon).", "r²SCAN+rVV10 single point with band energies (10 atoms, 32 k-points, bands at 27 k-points): 25 s on 4 vCPUs (Intel Xeon).", "r²SCAN+rVV10+SOC single point with band energies (10 atoms, 16 k-points, bands at 11 k-points): 58 s on 16 vCPUs (Intel Xeon).", "Together these used 63 vCPU-minutes."]}}